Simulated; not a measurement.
{"material": "amorphous Si₇₄Al₁₈La₈ oxide", "family": "silicate, aluminate and oxynitride glasses", "design": {"Al": 18, "Mg": 0, "Sr": 0, "La": 8, "Y": 0, "Sc": 0, "Ta": 0, "Ti": 0, "nitrogen": 0}, "nominal_atomic_percent": {"Si": 25.78, "Al": 6.27, "La": 2.79, "O": 65.16}, "method": "One small cell of this glass, which a learned potential quenched from the melt. r²SCAN in the DFT code relaxed the atoms without spin, in a cell whose volume the potential had set, and HSE06 was run on the result. A gap lies between a cell's highest filled and lowest empty levels at Γ, so tail and defect states count. The formation energy is from the elements' crystals and O₂ and N₂ molecules, with no correction. The quench is many orders of magnitude faster than any real melt's, and the glass has no hydrogen or pores, so a deposited film may be denser or lighter. This composition may crystallise or unmix when it is really melted.", "check_against_measurements": "None of these values has been checked against measurements.", "atoms_in_the_cell": {"Al": 5, "La": 3, "O": 52, "Si": 20}, "shows_crystalline_order": false, "formation_energy_ev_per_atom": -3.018, "r2scan_gap_ev": 4.229, "hse06_gap_ev": 5.515, "relaxation": {"converged": true, "steps": 8, "energy_change_ev": -0.151, "largest_force_left_ev_per_angstrom": 0.038}, "structure_from_the_learned_potential": {"cubic_cell_side_angstrom": 10.624, "positions_angstrom": {"Al": [[4.03, 7.827, 3.581], [8.536, 7.549, 4.127], [1.761, 9.967, 6.969], [1.092, 7.378, 4.785], [6.73, 2.736, 3.153]], "La": [[8.673, 2.699, 8.619], [7.159, 7.553, 0.915], [0.698, 8.059, 1.695]], "O": [[6.06, 3.862, 8.938], [9.277, 4.113, 10.221], [3.284, 10.436, 6.37], [8.222, 4.494, 6.693], [4.307, 6.988, 5.111], [5.998, 1.316, 9.715], [9.328, 4.476, 4.298], [2.253, 7.866, 3.511], [5.391, 5.797, 7.283], [7.728, 0.802, 7.877], [1.325, 3.979, 10.572], [0.206, 2.466, 8.183], [3.77, 2.964, 9.868], [10.264, 7.759, 3.876], [10.273, 4.83, 1.861], [2.17, 9.46, 8.619], [9.339, 8.291, 0.233], [3.448, 5.124, 0.717], [7.802, 9.022, 3.52], [9.847, 6.461, 7.327], [9.492, 0.271, 10.235], [4.602, 1.932, 7.589], [3.472, 7.335, 7.699], [5.19, 3.325, 2.728], [1.383, 3.117, 5.874], [0.682, 0.549, 6.435], [0.953, 8.307, 6.412], [9.509, 2.397, 5.972], [6.415, 0.83, 3.175], [2.968, 3.897, 4.039], [7.875, 3.685, 2.231], [10.436, 2.22, 1.114], [7.53, 6.182, 8.45], [4.676, 7.15, 1.917], [9.836, 8.956, 8.321], [5.389, 10.081, 7.956], [3.171, 4.97, 6.474], [5.544, 0.542, 5.521], [3.169, 7.622, 10.402], [2.845, 2.75, 1.693], [8.727, 0.562, 2.164], [6.701, 9.629, 1.294], [7.44, 9.402, 9.448], [0.499, 10.231, 1.577], [7.94, 6.987, 5.682], [1.218, 5.683, 5.016], [3.808, 1.329, 3.665], [5.453, 6.26, 10.067], [4.699, 9.426, 3.605], [7.209, 2.943, 4.796], [8.237, 6.324, 2.781], [1.118, 7.174, 8.897]], "Si": [[5.004, 0.3, 4.022], [4.052, 6.327, 6.542], [0.102, 7.719, 7.748], [0.387, 2.101, 6.641], [10.014, 0.675, 1.154], [2.576, 7.939, 8.887], [5.064, 2.507, 9.038], [2.833, 3.658, 0.377], [9.075, 9.403, 9.686], [8.556, 3.541, 5.378], [3.706, 2.85, 3.067], [4.654, 0.439, 6.866], [4.155, 6.524, 0.506], [8.312, 6.118, 6.97], [2.143, 4.421, 5.335], [6.645, 0.069, 8.775], [8.896, 4.797, 2.76], [6.063, 5.5, 8.692], [7.444, 10.264, 2.549], [10.472, 3.768, 0.591]]}}, "structure_relaxed_by_dft": {"cubic_cell_side_angstrom": 10.624, "positions_angstrom": {"Al": [[4.0, 7.846, 3.581], [8.517, 7.526, 4.123], [1.77, 9.976, 6.995], [1.086, 7.378, 4.815], [6.75, 2.745, 3.155]], "La": [[8.647, 2.719, 8.564], [7.128, 7.623, 0.969], [0.642, 8.089, 1.739]], "O": [[5.977, 3.888, 8.891], [9.283, 4.076, 10.23], [3.302, 10.365, 6.347], [8.246, 4.488, 6.667], [4.282, 7.001, 5.101], [6.065, 1.362, 9.646], [9.336, 4.519, 4.287], [2.23, 7.89, 3.528], [5.436, 5.904, 7.278], [7.803, 0.734, 7.83], [1.329, 3.95, 10.582], [0.181, 2.496, 8.182], [3.762, 2.907, 9.891], [10.247, 7.744, 3.926], [10.294, 4.83, 1.857], [2.179, 9.458, 8.642], [9.301, 8.33, 0.266], [3.471, 5.099, 0.697], [7.773, 8.942, 3.378], [9.825, 6.494, 7.288], [9.482, 0.293, 10.245], [4.546, 1.886, 7.593], [3.425, 7.327, 7.666], [5.205, 3.325, 2.722], [1.44, 3.103, 5.899], [0.707, 0.56, 6.461], [0.958, 8.32, 6.445], [9.551, 2.406, 5.937], [6.406, 0.829, 3.193], [3.001, 3.931, 4.042], [7.899, 3.676, 2.227], [10.434, 2.218, 1.16], [7.554, 6.126, 8.461], [4.644, 7.156, 1.903], [9.841, 8.96, 8.359], [5.397, 10.072, 7.97], [3.255, 4.93, 6.485], [5.559, 0.517, 5.543], [3.161, 7.588, 10.377], [2.846, 2.744, 1.724], [8.698, 0.551, 2.158], [6.617, 9.696, 1.264], [7.434, 9.407, 9.46], [0.485, 10.237, 1.597], [7.886, 6.97, 5.668], [1.272, 5.698, 5.079], [3.821, 1.35, 3.714], [5.469, 6.283, 10.076], [4.708, 9.431, 3.604], [7.24, 2.946, 4.79], [8.249, 6.328, 2.75], [1.101, 7.153, 8.893]], "Si": [[4.999, 0.3, 4.048], [4.063, 6.329, 6.534], [0.084, 7.727, 7.762], [0.404, 2.115, 6.651], [9.994, 0.679, 1.163], [2.552, 7.922, 8.877], [5.045, 2.493, 9.014], [2.839, 3.627, 0.388], [9.063, 9.43, 9.706], [8.592, 3.546, 5.345], [3.723, 2.854, 3.088], [4.644, 0.396, 6.871], [4.147, 6.512, 0.494], [8.296, 6.101, 6.953], [2.189, 4.413, 5.363], [6.688, 0.072, 8.723], [8.913, 4.804, 2.743], [6.051, 5.517, 8.69], [7.404, 10.276, 2.52], [10.469, 3.753, 0.595]]}}, "run_times": ["a learned potential's quench at 7 K/ps in LAMMPS, 4 melts to a run, 4 runs (399 atoms): 3,759 to 4,385 s each on 4 vCPUs (AMD EPYC).", "a learned potential's quench of 6 small cells in LAMMPS (80 atoms): 222 s on 4 vCPUs (AMD EPYC).", "r²SCAN relaxation, 6 runs (78 to 80 atoms): 24 to 81 s each on 16 vCPUs (AMD EPYC, Intel Xeon).", "r²SCAN single point, 6 runs (78 to 80 atoms): 5 to 9 s each on 16 vCPUs (AMD EPYC, Intel Xeon).", "HSE06 single point, 6 runs (78 to 80 atoms): 10 to 30 s each on 16 vCPUs (AMD EPYC, Intel Xeon)."]}